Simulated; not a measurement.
{"formula": "Cu3Cr8SnS16", "space_group": "R3m", "property": "phonon spectrum", "method": {"name": "harmonic phonons by finite displacements in r²SCAN", "program": "The DFT code for the forces and phonopy 4.13 for the interpolation, with our own scripts for the force constants and sums", "known_error": "In our tests on crystals that r²SCAN makes magnetic metals, the highest optical frequency at Γ, without any longitudinal shift, was typically 4% from the measured one and at worst 19% (12 crystals), but it gave a stable ferromagnet (hcp Co) a large imaginary mode in two programs."}, "notes": ["The force constants are from frozen waves at 4 distinct wavevectors, on a superlattice that is at least 14 Å across.", "The electrons are smeared by 0.15 eV, which weakens any anomaly that comes from the Fermi surface.", "The sums over the modes are given whether or not the crystal survives to each temperature, and leave out anharmonicity, thermal expansion, the electrons' part and the spins' part.", "But for a few atoms, the crystal's cell is nearly 2 copies of a smaller one.", "The smaller cell's bands and phonon branches are folded into this one's zone, so a gap may be direct, or a state or mode lie at Γ, only by that folding.", "The k-points can move a metal's low modes far: in our tests a denser mesh raised one by half in one metal, and made a large imaginary one real in another.", "An instability that the Fermi surface causes between the calculated wavevectors could be missed, as could a weak one to a uniform strain.", "The Debye temperature is that of a Debye spectrum with the same mean frequency, and can lie far from the usual one, which rests on the sound waves.", "The dispersion's lines are in the reciprocal axes of the conventional cell, and run from Γ up to the wave that doubles the primitive cell. A point with * is interpolated, which is least sure for the lowest branches, and can make a real mode imaginary.", "Wavevectors q are in the reciprocal axes of the conventional cell.", "The values leave out spin–orbit coupling.", "The remaining notes are on the crystal's structure and ground state.", "Without a U, r²SCAN can turn an insulating sulfide or selenide with moments into a metal, as r²SCAN did GaV₄S₈ in our tests, though most such metals had no gap in HSE06 either.", "r²SCAN can give a metal moments that are too large, or that the real one lacks, and can choose the wrong order."], "caution": "The crystal's structure or ground state is in some doubt; see the notes after the results.", "values": {"has_imaginary_modes": false, "highest_frequency_cm-1": 391, "optical_frequencies_at_gamma_cm-1": [71, 71, 91, 91, 112, 114, 114, 119, 122, 122, 124, 124, 126, 128, 130, 138, 139, 139, 163, 170, 170, 178, 178, 178, 199, 199, 211, 211, 225, 230, 230, 236, 236, 236, 246, 246, 251, 253, 253, 255, 263, 263, 273, 273, 279, 282, 288, 288, 288, 293, 293, 293, 293, 296, 296, 304, 304, 306, 310, 316, 317, 318, 318, 322, 327, 327, 331, 331, 349, 351, 351, 356, 358, 358, 367, 367, 367, 370, 372, 382, 391], "frequencies_at_zone_boundary_cm-1": {"q = (0, 0, 3/2)": [40, 40, 44, 44, 81, 88, 104, 104, 112, 112, 112, 120, 120, 123, 123, 124, 129, 131, 135, 135, 148, 148, 152, 152, 190, 190, 196, 196, 211, 211, 212, 220, 226, 226, 239, 245, 245, 247, 248, 248, 250, 250, 256, 256, 258, 270, 280, 280, 280, 289, 289, 290, 290, 292, 292, 296, 296, 296, 304, 304, 305, 309, 315, 317, 319, 319, 325, 325, 325, 332, 332, 351, 351, 353, 358, 359, 359, 362, 365, 365, 369, 373, 381, 391], "q = (0, 1/2, 1)": [72, 72, 84, 85, 93, 93, 106, 107, 113, 116, 119, 120, 121, 123, 124, 127, 130, 160, 163, 165, 169, 169, 170, 173, 173, 173, 177, 178, 179, 181, 184, 213, 214, 223, 226, 243, 245, 247, 250, 250, 253, 264, 266, 267, 269, 274, 275, 278, 281, 283, 285, 286, 287, 288, 291, 294, 294, 297, 297, 303, 313, 313, 316, 320, 320, 323, 325, 327, 332, 337, 342, 342, 346, 347, 348, 354, 359, 361, 362, 365, 370, 374, 386, 390], "q = (1/2, 0, 1/2)": [75, 78, 80, 87, 99, 100, 103, 107, 115, 117, 119, 120, 121, 123, 126, 129, 140, 143, 144, 146, 165, 167, 168, 169, 173, 177, 179, 183, 195, 196, 198, 205, 212, 216, 232, 239, 244, 248, 251, 252, 253, 258, 263, 269, 269, 272, 274, 281, 282, 283, 285, 285, 289, 291, 291, 294, 295, 296, 297, 300, 314, 315, 318, 319, 320, 325, 326, 326, 334, 337, 339, 342, 342, 348, 350, 354, 358, 361, 363, 368, 371, 374, 384, 390]}, "dispersion_cm-1": {"(ζ, 0, 0)": {"ζ = 0": [0, 0, 0, 71, 71, 91, 91, 112, 114, 114, 119, 122, 122, 124, 124, 126, 128, 130, 138, 139, 139, 163, 170, 170, 178, 178, 178, 199, 199, 211, 211, 225, 230, 230, 236, 236, 236, 246, 246, 251, 253, 253, 255, 263, 263, 273, 273, 279, 282, 288, 288, 288, 293, 293, 293, 293, 296, 296, 304, 304, 306, 310, 316, 317, 318, 318, 322, 327, 327, 331, 331, 349, 351, 351, 356, 358, 358, 367, 367, 367, 371, 372, 382, 391], "ζ = 3/4*": [52, 53, 69, 76, 93, 95, 107, 110, 114, 114, 117, 119, 122, 123, 123, 126, 129, 136, 140, 144, 147, 148, 151, 168, 176, 189, 190, 195, 203, 204, 209, 211, 215, 225, 240, 242, 246, 247, 248, 252, 253, 256, 256, 260, 263, 265, 274, 282, 283, 286, 288, 289, 289, 291, 291, 294, 295, 299, 301, 304, 310, 312, 316, 319, 319, 321, 323, 325, 330, 333, 334, 347, 348, 349, 353, 358, 362, 363, 364, 366, 368, 374, 383, 389], "ζ = 3/2": [72, 72, 84, 85, 93, 93, 106, 107, 113, 116, 119, 120, 121, 123, 124, 127, 130, 160, 163, 165, 169, 169, 170, 173, 173, 173, 177, 178, 179, 181, 184, 213, 214, 223, 226, 243, 245, 247, 250, 250, 253, 264, 266, 267, 269, 274, 275, 278, 281, 283, 285, 286, 287, 288, 291, 294, 294, 297, 297, 303, 313, 313, 316, 320, 320, 323, 325, 327, 332, 337, 342, 342, 346, 347, 348, 354, 359, 361, 362, 365, 370, 374, 386, 390]}, "(ζ, ζ, 0)": {"ζ = 0": [0, 0, 0, 71, 71, 91, 91, 112, 114, 114, 119, 122, 122, 124, 124, 126, 128, 130, 138, 139, 139, 163, 170, 170, 178, 178, 178, 199, 199, 211, 211, 225, 230, 230, 236, 236, 236, 246, 246, 251, 253, 253, 255, 263, 263, 273, 273, 279, 282, 288, 288, 288, 293, 293, 293, 293, 296, 296, 304, 304, 306, 310, 316, 317, 318, 318, 322, 327, 327, 331, 331, 349, 351, 351, 356, 358, 358, 367, 367, 367, 371, 372, 382, 391], "ζ = 1/3*": [83, 89, 91, 94, 96, 98, 100, 103, 114, 116, 119, 120, 121, 122, 126, 130, 142, 147, 150, 155, 158, 159, 162, 169, 173, 179, 185, 187, 195, 195, 198, 201, 207, 216, 228, 230, 244, 247, 252, 255, 259, 262, 263, 265, 267, 270, 277, 279, 282, 284, 284, 284, 288, 291, 293, 294, 296, 298, 298, 300, 313, 314, 318, 319, 320, 325, 327, 329, 335, 335, 337, 342, 345, 347, 349, 351, 359, 362, 363, 366, 372, 372, 383, 391], "ζ = 1/2": [72, 72, 84, 85, 93, 93, 106, 107, 113, 116, 119, 120, 121, 123, 124, 127, 130, 160, 163, 165, 169, 169, 170, 173, 173, 173, 177, 178, 179, 181, 184, 213, 214, 223, 226, 243, 245, 247, 250, 250, 253, 264, 266, 267, 269, 274, 275, 278, 281, 283, 285, 286, 287, 288, 291, 294, 294, 297, 297, 303, 313, 313, 316, 320, 320, 323, 325, 327, 332, 337, 342, 342, 346, 347, 348, 354, 359, 361, 362, 365, 370, 374, 386, 390]}, "(0, 0, ζ)": {"ζ = 0": [0, 0, 0, 71, 71, 91, 91, 112, 114, 114, 119, 122, 122, 124, 124, 126, 128, 130, 138, 139, 139, 163, 170, 170, 178, 178, 178, 199, 199, 211, 211, 225, 230, 230, 236, 236, 236, 246, 246, 251, 253, 253, 255, 263, 263, 273, 273, 279, 282, 288, 288, 288, 293, 293, 293, 293, 296, 296, 304, 304, 306, 310, 316, 317, 318, 318, 322, 327, 327, 331, 331, 349, 351, 351, 356, 358, 358, 367, 367, 367, 371, 372, 382, 391], "ζ = 3/4*": [21, 21, 44, 61, 61, 98, 98, 111, 113, 113, 115, 121, 121, 124, 124, 126, 128, 129, 136, 142, 142, 143, 161, 161, 185, 185, 198, 198, 199, 211, 211, 224, 228, 228, 237, 241, 241, 247, 247, 250, 252, 252, 256, 260, 260, 275, 276, 276, 280, 289, 289, 291, 291, 293, 293, 293, 296, 296, 304, 304, 307, 309, 315, 317, 319, 319, 324, 326, 326, 331, 331, 351, 351, 351, 356, 358, 358, 366, 366, 366, 370, 372, 382, 391], "ζ = 3/2": [40, 40, 44, 44, 81, 88, 104, 104, 112, 112, 112, 120, 120, 123, 123, 124, 129, 131, 135, 135, 148, 148, 152, 152, 190, 190, 196, 196, 211, 211, 212, 220, 226, 226, 239, 245, 245, 247, 248, 248, 250, 250, 256, 256, 258, 270, 280, 280, 280, 289, 289, 290, 290, 292, 292, 296, 296, 296, 304, 304, 305, 309, 315, 317, 319, 319, 325, 325, 325, 332, 332, 351, 351, 353, 358, 359, 359, 362, 365, 365, 369, 373, 381, 391]}}, "density_of_states": {"bin_width_cm-1": 20, "percent_of_modes": [0, 0, 1, 2, 4, 7, 8, 5, 5, 5, 4, 2, 8, 6, 13, 7, 8, 7, 6, 2]}, "mean_frequency_cm-1": 240, "mean_frequency_by_element_cm-1": {"Cu": 133, "Cr": 229, "Sn": 147, "S": 272}, "debye_temperature_of_the_mean_frequency_K": 461, "widest_gap_cm-1": 7, "branch_groups": [{"branches": 82, "range_cm-1": [0, 374], "kinetic_energy_percent": {"S": 56, "Cr": 29, "Cu": 11}}, {"branches": 2, "range_cm-1": [381, 391], "kinetic_energy_percent": {"S": 84, "Cr": 11}}], "zero_point_energy_meV_per_atom": 44.7, "vibrational_free_energy_meV_per_atom": {"50 K": 45, "100 K": 43, "200 K": 30, "298 K": 9, "600 K": -98, "1000 K": -298}, "vibrational_entropy_J_per_K_mol_atoms": {"50 K": 1.5, "100 K": 6.2, "200 K": 16.8, "298 K": 25.1, "600 K": 41.5, "1000 K": 53.9}, "isochoric_heat_capacity_J_per_K_mol_atoms": {"50 K": 3.6, "100 K": 10.9, "200 K": 19.2, "298 K": 22.1, "600 K": 24.2, "1000 K": 24.7}, "isochoric_specific_heat_at_298_K_J_per_g_K": 0.499, "mean_on_site_force_constant_N_per_m": {"Cu": 75, "Cr": 184, "Sn": 211, "S": 152}, "rms_displacement_along_one_axis_at_298_K_Å": {"Cu": 0.096, "Cr": 0.076, "Sn": 0.079, "S": 0.08}, "rms_displacement_along_one_axis_at_0_K_Å": {"Cu": 0.047, "Cr": 0.042, "Sn": 0.036, "S": 0.048}, "rms_displacement_by_axis_at_298_K_Å": {"Cu": {"c": 0.096, "perpendicular to c": 0.096}, "Cr": {"c": 0.077, "perpendicular to c": 0.076}, "Sn": {"c": 0.079, "perpendicular to c": 0.079}, "S": {"c": 0.08, "perpendicular to c": 0.08}}}, "structure": {"cell": {"a": 7.069, "c": 34.46}, "sites": [["Cu", "3a", 0, 0, 0], ["Cu", "3a", 0, 0, 0.1247], ["Cu", "3a", 0, 0, 0.5008], ["Cr", "3a", 0, 0, 0.3168], ["Cr", "3a", 0, 0, 0.8108], ["Cr", "9b", 0.1618, 0.8382, 0.8926], ["Cr", "9b", 0.1627, 0.8373, 0.3982], ["Sn", "3a", 0, 0, 0.6256], ["S", "3a", 0, 0, 0.1909], ["S", "3a", 0, 0, 0.4349], ["S", "3a", 0, 0, 0.6955], ["S", "3a", 0, 0, 0.9323], ["S", "9b", 0.1481, 0.8519, 0.2682], ["S", "9b", 0.1572, 0.8428, 0.7697], ["S", "9b", 0.1772, 0.8228, 0.0233], ["S", "9b", 0.1774, 0.8226, 0.5208]], "relaxed_in": "r²SCAN", "starting_structure": "a guess, made by putting other elements into another crystal's structure, and relaxing or resizing it with learned potentials"}, "ground_state": {"method": "r²SCAN", "program": "dft", "energy_above_hull_meV_per_atom": 0, "magnetic_order": "ferromagnetic", "kind_of_order_is_decided_in_this_method": false}, "notes_on_the_results": {"notes": ["The zone's boundary is listed only where a wave doubles the cell. The softest mode there has 39% of its kinetic energy on S, 30% on Cr and 21% on Sn, and moves the atoms mostly perpendicular to c. Sn moves furthest.", "The forces are those of its calculated ferromagnetic order at 0 K.", "The remaining notes are on the crystal's structure and ground state.", "The magnetic order is undecided, since the lowest states are too close to rank with confidence."]}, "run_times": {"this_property": ["r²SCAN single point, 168 runs (spin-polarised): from 49 s (28 atoms, 128 k-points) to 9.6 min (56 atoms, 64 k-points) on 16 vCPUs, summing to 10 h.", "phonopy, phonon spectrum and thermal properties from given force constants (28 atoms): 3 s on 4 vCPUs (Intel Xeon).", "phonopy, phonon density of states from given force constants (28 atoms): 2 s on 4 vCPUs (Intel Xeon).", "phonopy, phonon dispersion from given force constants (28 atoms): 2 s on 4 vCPUs (Intel Xeon).", "Together these used 160 vCPU-hours."]}}